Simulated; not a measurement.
{"formula": "Nb2O3", "space_group": "R-3", "property": "orbital make-up of the electronic states", "method": {"name": "r²SCAN, with Löwdin's projections of the states", "program": "our DFT code", "known_error": "In our tests on 61 crystals, our DFT code and VASP agreed within 0.05 eV on a centre and 1 point on a share nine times in ten, but another choice of orbitals often changes a share by 10 to 60% of itself, and typically moves a centre by 0.1 eV, or by 0.3 for an early metal's d and 0.7 for a metal's p."}, "notes": ["Our DFT code projects the states on free atoms' orbitals, made orthogonal by Löwdin's method, and our own script averages over energy, so counts and shares are approximate.", "A shell's centre is the mean energy of the middle 80% of its filled states, over all its element's atoms, and its marks are the means around their 10% and 90% points. Its count includes its share of the bonds, so a formally empty shell has one too.", "What a shell has below the lowest energy that is counted, as in the 2s bands of N, O and F, is left out, so its count can be short.", "Energies are from the valence-band top, and states are counted down to −12 eV. A shell may have gaps between its marks, so its centre is a mean and needn't be a level. Weight in a distant band can pull a mark far out, and the centre too.", "The shares of the highest filled and the lowest empty state are means over any states that are degenerate with them. Those within 0.3 eV can differ, since a flatter band nearby can outweigh that state.", "The rest of the states lies in shells that aren't named, such as most elements' outer s, or in no orbital, as between the atoms. Most metals' empty p shells aren't projected on, so their neighbours' counts and shares take in part of that weight."], "caution": "The crystal's structure or ground state is in some doubt; see the notes after the results.", "structure": {"cell": {"a": 8.071, "c": 14.522}, "sites": [["Nb", "6c", 0, 0, 0.2218], ["Nb", "18f", 0.0204, 0.2087, 0.4226], ["O", "18f", 0.0228, 0.202, 0.6757], ["O", "18f", 0.0813, 0.2402, 0.1636]], "relaxed_in": "r²SCAN", "starting_structure": "a guess, made by putting other elements into another crystal's structure, and relaxing or resizing it with learned potentials"}, "values": {"filled_shells": {"Nb 4d": {"electrons_per_atom": 3.2, "centre_eV": -4.48, "lower_mark_eV": -8.3, "upper_mark_eV": -1.3}, "O 2p": {"electrons_per_atom": 4.9, "centre_eV": -6.43, "lower_mark_eV": -8.3, "upper_mark_eV": -4.8}}, "shares_within_0.3_eV_of_the_valence_band_top_percent": {"Nb 4d": 74, "O 2p": 21, "the rest": 4}, "shares_within_0.3_eV_of_the_conduction_band_bottom_percent": {"Nb 4d": 85, "O 2p": 12, "the rest": 3}, "shares_of_the_highest_filled_state_percent": {"Nb 4d": 67, "O 2p": 28, "the rest": 5}, "shares_of_the_lowest_empty_state_percent": {"Nb 4d": 86, "O 2p": 11, "the rest": 3}}, "ground_state": {"method": "r²SCAN", "program": "our DFT code", "energy_above_hull_meV_per_atom": 0, "magnetic_order": "none"}, "notes_on_the_results": {"notes": ["The remaining notes are on the crystal's structure and ground state.", "In r²SCAN, a gap as narrow as this crystal's is often half the real one, or less."]}, "run_times": {"this_property": ["Our DFT code, r²SCAN single point with density of states (20 atoms, 5×5×5 k-mesh, 9×9×9 k-mesh for the density of states): 29 s on 16 vCPUs (AMD EPYC)."]}}